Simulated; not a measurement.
{"formula": "Cs2LiYAt6", "space_group": "Fm-3m", "property": "orbital make-up of the electronic states", "method": {"name": "r²SCAN+rVV10, with Löwdin's projections of the states", "program": "our DFT code", "known_error": "In our tests on 61 crystals, our DFT code and VASP agreed within 0.05 eV on a centre and 1 point on a share nine times in ten, but another choice of orbitals often changes a share by 10 to 60% of itself, and typically moves a centre by 0.1 eV, or by 0.3 for an early metal's d and 0.7 for a metal's p."}, "notes": ["Our DFT code projects the states on free atoms' orbitals, made orthogonal by Löwdin's method, and our own script averages over energy, so counts and shares are approximate.", "A shell's centre is the mean energy of the middle 80% of its filled states, over all its element's atoms, and its marks are the means around their 10% and 90% points. Its count includes its share of the bonds, so a formally empty shell has one too.", "Energies are from the valence-band top, and states are counted down to −17 eV. A shell may have gaps between its marks, so its centre is a mean and needn't be a level. Weight in a distant band can pull a mark far out, and the centre too.", "The shares of the highest filled and the lowest empty state are means over any states that are degenerate with them. Those within 0.3 eV can differ, since a flatter band nearby can outweigh that state.", "The rest of the states lies in shells that aren't named, such as most elements' outer s, or in no orbital, as between the atoms. Most metals' empty p shells aren't projected on, so their neighbours' counts and shares take in part of that weight.", "The empty d shell of Cs isn't projected on, so the other atoms' shares take in part of that weight.", "The d shell of Y is wide enough to take in part of the neighbours' states, so its weight in the filled states can be too high.", "These states are calculated without spin–orbit coupling, which would split At 6p and Cs 5p.", "The remaining notes are on the crystal's structure and ground state.", "Nearly all the compounds of At from which the hull is built are copies of like elements' compounds, so a missing competing phase is likelier than usual.", "Spin–orbit coupling, left out unless a result names it, is strong in At. In our r²SCAN tests it raised four astatides' formation energies by 0.2 eV per At atom, lowered KAtF₄'s by as much, and narrowed the astatides' gaps by up to 0.9 eV.", "The gap in r²SCAN+rVV10 is typically 20 to 30% too narrow, by our tests.", "With spin–orbit coupling a gap in r²SCAN+rVV10 is usually too narrow, so it needn't be nearer the real one than the gap without."], "structure": {"cell": {"a": 12.193}, "sites": [["Cs", "8c", 0.25, 0.25, 0.25], ["Li", "4a", 0, 0, 0], ["Y", "4b", 0.5, 0.5, 0.5], ["At", "24e", 0.2469, 0, 0]], "relaxed_in": "r²SCAN+rVV10", "starting_structure": "a guess, made by putting other elements into another crystal's structure, with its cell estimated from like compounds, by learned potentials and a fit to DFT's volumes"}, "values": {"filled_shells": {"Cs 5p": {"electrons_per_atom": 6.0, "centre_eV": -7.98, "lower_mark_eV": -8.0, "upper_mark_eV": -7.9}, "Y 4d": {"electrons_per_atom": 1.8, "centre_eV": -2.22, "lower_mark_eV": -9.5, "upper_mark_eV": -1.1}, "At 6p": {"electrons_per_atom": 5.5, "centre_eV": -1.44, "lower_mark_eV": -2.7, "upper_mark_eV": -0.4}}, "shares_within_0.3_eV_of_the_valence_band_top_percent": {"At 6p": 99, "the rest": 1}, "shares_within_0.3_eV_of_the_conduction_band_bottom_percent": {"Y 4d": 81, "At 6p": 10, "the rest": 9}, "shares_of_the_highest_filled_state_percent": {"At 6p": 100}, "shares_of_the_lowest_empty_state_percent": {"Y 4d": 81, "At 6p": 9, "the rest": 10}}, "ground_state": {"method": "r²SCAN+rVV10", "program": "our DFT code", "energy_above_hull_meV_per_atom": 13, "magnetic_order": "none"}, "notes_on_the_results": {"notes": ["The highest energy at which Cs 5p holds most of the states is −7.94 eV, and the next band begins 4.10 eV above that."]}, "run_times": {"this_property": ["Our DFT code, r²SCAN+rVV10 single point with density of states (10 atoms, 4×4×4 k-mesh, 8×8×8 k-mesh for the density of states): 19 s on 16 vCPUs (Intel Xeon)."]}}